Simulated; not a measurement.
{"title": "Ordered monolayers of R–COOH (R = dodecyl) on bare rutile SnO₂(110)", "method": "Plane-wave PAW DFT in VASP 6.6.1, at 0 K with no vibrations. rev-vdW-DF2 relaxed the structures, and r²SCAN+rVV10, optB88-vdW and BEEF-vdW are single points on those. The three vdW-DFs use VASP's recommended PAW datasets at 500 eV, and r²SCAN+rVV10 harder ones at 600 eV. The single points have real-space projectors, a dipole correction and on a metal a finer mesh of k-points than the relaxations. Smearing is Gaussian, of 0.15 eV on a metal and otherwise 0.03, and energies are extrapolated to none. At each density, rigid molecules with extended chains were packed from random starts, the learned potential PET-MAD-S with D3 relaxed and varied the best of those, and DFT relaxed the lowest few. The free molecule is the lowest of up to four conformers, with its chain extended. A second search on the potential began from the lowest arrangements of the heads and their protons that it had found with ethyl tails.", "known_errors": "This kind of calculation missed our marks against measured monolayers, each of which was compared at its measured density, or else at the one with the lowest energy per molecule. For 33 layers the change of work function was off by 0.5 to 0.6 eV (69 to 87%, by the functional), mostly too negative, which is about as poor as guessing one value. Only 8 of those were measured from a clean face, and there rev-vdW-DF2 was off by 0.4 eV (56%). The tilts of 22 were off by 23° (109%), mostly too large. The thicknesses of 13 were off by 18%, and the densities of 18 by 19%, both mostly too small. The energies are unchecked. A second, harder search of 55 random layers found a packing over 0.1 eV lower for 3 of them, by up to 0.3 eV (16%). It moved their changes of work function, which depend strongly on the packing, by about 0.14 eV (12%) on average, and by up to 1.6 eV. Finer k-points moved 16 layers' energies by at most 0.02 eV (0.3% on average). The layer is a perfect crystal with at most three molecules in its cell, on a flat face. So small a cell can space the heads unevenly, which overstates a layer's crowding. A real layer has disordered chains, domains and pinholes, and may rebuild the face, as thiolates do on Cu, Ag and Au by binding adatoms. The search started from the stated form of the head, with acidic protons free to move, so another form may be lower. No barrier to forming the layer, or to its falling apart, was calculated. The energies leave out the entropy that a gas loses on binding, and any solvent, so they don't by themselves say which density forms. ", "face": {"name": "bare rutile SnO₂(110)", "made": "The slab was cut from the bulk crystal, with 4 trilayers, of which the lowest 2 are held. Its back is bare and relaxed. It keeps the lattice constants of r²SCAN+rVV10, and was relaxed again in each layer's own cell.", "caveat": "Binding on this face changes with the number of layers. On the bare slab, split water is bound about 0.1 eV (6%) more weakly than with five or six."}, "molecule": {"formula": "C₁₃H₂₆O₂", "smiles": "OC(=O)CCCCCCCCCCCC", "R": "dodecyl"}, "equation": "R–COOH → RCOO* + H*", "notation": "* marks what is on the face, and a negative energy is downhill from the clean face and the gas. The H* is on one of the face's anions. A tilt is from the face's normal, and the thickness runs from the clean face's highest atom to each molecule's highest, both other than H, and is averaged over the cell's molecules. The change of work function is that of the vacuum level over the face, against that under the slab. It leaves out band bending.", "layers": [{"molecules_per_nm²": 4.66, "area_per_molecule_Å²": 21.5, "molecules_in_the_cell": 2, "k_points": "3×3", "energy_of_the_equation_per_molecule_eV": {"rev-vdW-DF2": -2.74, "r²SCAN+rVV10": -3.01, "optB88-vdW": -3.27, "BEEF-vdW": -2.21}, "energy_per_area_in_rev-vdW-DF2_eV_per_nm²": -12.8, "change_of_work_function_eV": {"rev-vdW-DF2": -2.12, "r²SCAN+rVV10": -2.19, "optB88-vdW": -2.12, "BEEF-vdW": -2.06}, "tilt_of_each_tail_degrees": [39, 38], "thickness_Å": 14.1, "gauche_bonds_within_the_cell's_tails": 0, "each_molecule's_bonds_to_the_face_Å": ["none", "O–Sn 2.17, O–Sn 2.17"], "packings_relaxed_with_the_potential": 480, "DFT's_other_packings_above_it_eV_per_molecule": [0.0, 0.06, 0.24], "notes_on_the_results": {"doubts": ["Not every molecule has a bond to the face, going by distances.", "Protons moved as it relaxed. In each cell the molecules have given 1 to the face, where by the equation they give 2. The values are of the relaxed structure."]}}, {"molecules_per_nm²": 3.11, "area_per_molecule_Å²": 32.2, "molecules_in_the_cell": 2, "k_points": "2×3", "energy_of_the_equation_per_molecule_eV": {"rev-vdW-DF2": -3.23, "r²SCAN+rVV10": -3.56, "optB88-vdW": -3.74, "BEEF-vdW": -2.72}, "energy_per_area_in_rev-vdW-DF2_eV_per_nm²": -10.0, "change_of_work_function_eV": {"rev-vdW-DF2": -1.74, "r²SCAN+rVV10": -1.79, "optB88-vdW": -1.74, "BEEF-vdW": -1.67}, "tilt_of_each_tail_degrees": [58, 58], "thickness_Å": 9.8, "gauche_bonds_within_the_cell's_tails": 0, "each_molecule's_bonds_to_the_face_Å": ["O–Sn 2.15", "O–Sn 2.15, O–Sn 2.18"], "packings_relaxed_with_the_potential": 480, "DFT's_other_packings_above_it_eV_per_molecule": [0.06, 0.13]}, {"molecules_per_nm²": 2.33, "area_per_molecule_Å²": 42.9, "molecules_in_the_cell": 1, "k_points": "3×3", "energy_of_the_equation_per_molecule_eV": {"rev-vdW-DF2": -3.38, "r²SCAN+rVV10": -3.8, "optB88-vdW": -3.87, "BEEF-vdW": -2.98}, "energy_per_area_in_rev-vdW-DF2_eV_per_nm²": -7.9, "change_of_work_function_eV": {"rev-vdW-DF2": -1.95, "r²SCAN+rVV10": -2.03, "optB88-vdW": -1.95, "BEEF-vdW": -1.9}, "tilt_of_each_tail_degrees": [67], "thickness_Å": 8.1, "gauche_bonds_within_the_cell's_tails": 0, "each_molecule's_bonds_to_the_face_Å": ["O–Sn 2.15, O–Sn 2.20"], "packings_relaxed_with_the_potential": 240, "DFT's_other_packings_above_it_eV_per_molecule": [0.02, 0.03]}], "between_the_densities": {"molecules_per_nm²_with_the_lowest_energy_per_molecule": {"rev-vdW-DF2": 2.33, "r²SCAN+rVV10": 2.33, "optB88-vdW": 2.33, "BEEF-vdW": 2.33}, "one_density_is_within_0.05_eV_of_the_lowest_in_every_method": true, "energy_of_each_added_molecule_eV": {"from 2.33 to 3.11 per nm²": {"rev-vdW-DF2": -2.8, "r²SCAN+rVV10": -2.9, "optB88-vdW": -3.3, "BEEF-vdW": -1.9}, "from 3.11 to 4.66 per nm²": {"rev-vdW-DF2": -1.8, "r²SCAN+rVV10": -1.9, "optB88-vdW": -2.3, "BEEF-vdW": -1.2}}, "note": "An added molecule's energy is a small difference between two layers, which magnifies their errors several times."}, "structure_of_one_layer": {"molecules_per_nm²": 3.11, "cell_Å": [[-9.087, 1.833, 0.0], [1.224, -7.332, 0.0], [0.0, 0.0, 48.0]], "atoms_Å": ["O -4.55 0.92 1.00 held", "Sn -2.62 -1.83 2.57 held", "Sn -2.01 -5.50 2.16 held", "O -2.03 0.10 2.29 held", "O -3.22 -3.77 2.29 held", "O -4.55 0.92 3.62 held", "O -2.62 -1.83 4.56 held", "Sn -4.55 0.92 5.63 held", "Sn -3.93 -2.75 5.90 held", "O -2.76 -4.42 5.74 held", "O -1.26 -6.58 5.75 held", "O -2.62 -1.83 7.17 held", "O -4.53 0.90 7.78", "Sn -2.61 -1.84 9.26", "Sn -2.00 -5.51 9.10", "O -2.06 0.14 9.21", "O -3.18 -3.82 9.18", "O -4.56 0.94 10.47", "O 0.07 -0.08 11.26", "Sn -4.52 0.88 12.55", "Sn -3.92 -2.79 12.61", "O -2.70 -4.45 12.78", "O -1.24 -6.57 12.51", "O -2.66 -1.79 14.01", "O -0.70 -4.58 1.00 held", "Sn -0.00 -0.00 2.57 held", "Sn 0.61 -3.67 2.16 held", "O -7.27 -3.56 2.29 held", "O -0.60 -1.94 2.29 held", "O -0.70 -4.58 3.62 held", "O -0.00 0.00 4.56 held", "Sn -0.70 -4.58 5.63 held", "Sn -1.31 -0.92 5.90 held", "O -0.14 -2.59 5.74 held", "O -7.72 -2.91 5.75 held", "O -0.00 -0.00 7.17 held", "O -0.69 -4.60 7.77", "Sn 0.01 -0.01 9.24", "Sn 0.61 -3.67 9.10", "O -7.29 -3.52 9.20", "O -0.56 -1.99 9.14", "O -0.73 -4.56 10.44", "O -5.18 -3.79 11.32", "Sn -0.64 -4.61 12.52", "Sn -1.25 -0.90 12.67", "O -0.14 -2.62 12.52", "O -7.68 -2.93 12.35", "O -0.02 0.03 13.95", "O -7.17 -0.92 1.00 held", "Sn -5.24 -3.67 2.57 held", "Sn -5.86 -0.00 2.16 held", "O -4.65 -1.73 2.29 held", "O -5.84 -5.60 2.29 held", "O -7.17 -0.92 3.62 held", "O -5.24 -3.67 4.56 held", "Sn -7.17 -0.92 5.63 held", "Sn -6.56 -4.58 5.90 held", "O -6.61 1.08 5.74 held", "O -5.10 -1.08 5.75 held", "O -5.24 -3.67 7.17 held", "O -7.15 -0.93 7.77", "Sn -5.24 -3.68 9.26", "Sn -5.85 -0.00 9.09", "O -4.67 -1.69 9.24", "O -5.80 -5.65 9.14", "O -7.17 -0.88 10.43", "O -2.58 -1.86 11.34", "Sn -7.17 -0.94 12.50", "Sn -6.57 -4.64 12.67", "O -6.56 1.01 12.74", "O -5.11 -1.12 12.56", "O -5.24 -3.66 13.98", "O -4.06 -5.15 15.69", "C -3.26 -6.10 15.68", "O -2.96 -6.84 14.64", "C -2.55 -6.46 16.97", "C -1.30 -7.34 16.87", "C -0.54 -7.35 18.19", "C 0.75 -8.18 18.17", "C 1.48 -8.11 19.51", "C 2.79 -8.90 19.56", "C 3.49 -8.81 20.91", "C 4.79 -9.60 20.98", "C 5.49 -9.52 22.34", "C 6.77 -10.35 22.40", "C 7.49 -10.30 23.74", "C 8.74 -11.18 23.78", "H -2.31 -5.50 17.45", "H -3.31 -6.94 17.63", "H -1.58 -8.37 16.60", "H -0.65 -6.96 16.06", "H -1.20 -7.73 19.00", "H -0.29 -6.31 18.47", "H 1.41 -7.83 17.36", "H 0.50 -9.23 17.93", "H 1.69 -7.05 19.76", "H 0.81 -8.48 20.31", "H 3.47 -8.52 18.76", "H 2.60 -9.96 19.31", "H 2.80 -9.17 21.70", "H 3.69 -7.75 21.15", "H 4.59 -10.66 20.73", "H 5.49 -9.22 20.20", "H 4.79 -9.87 23.13", "H 5.72 -8.47 22.58", "H 6.54 -11.40 22.15", "H 7.47 -10.00 21.60", "H 7.76 -9.25 23.97", "H 6.79 -10.61 24.54", "H 9.27 -11.10 24.74", "H 9.45 -10.89 22.99", "H 8.48 -12.24 23.62", "O -9.28 -2.65 14.65", "C -8.20 -2.16 15.15", "O -7.40 -1.32 14.60", "C -7.81 -2.66 16.52", "C -6.39 -2.30 16.95", "C -5.88 -3.19 18.08", "C -4.40 -2.96 18.39", "C -3.86 -3.88 19.47", "C -2.36 -3.71 19.74", "C -1.82 -4.67 20.79", "C -0.32 -4.51 21.07", "C 0.20 -5.45 22.15", "C 1.68 -5.28 22.46", "C 2.19 -6.25 23.53", "C 3.68 -6.07 23.85", "H -8.57 -2.31 17.25", "H -7.93 -3.76 16.46", "H -5.73 -2.42 16.07", "H -6.34 -1.23 17.23", "H -6.01 -4.25 17.79", "H -6.48 -3.03 19.00", "H -4.24 -1.90 18.69", "H -3.82 -3.11 17.45", "H -4.42 -3.72 20.41", "H -4.05 -4.93 19.18", "H -2.17 -2.67 20.06", "H -1.80 -3.84 18.79", "H -2.01 -5.71 20.47", "H -2.38 -4.53 21.74", "H 0.25 -4.67 20.13", "H -0.12 -3.46 21.37", "H 0.01 -6.50 21.83", "H -0.39 -5.30 23.07", "H 2.27 -5.42 21.53", "H 1.87 -4.24 22.79", "H 1.59 -6.13 24.45", "H 2.02 -7.29 23.19", "H 4.02 -6.79 24.60", "H 3.87 -5.06 24.24", "H 4.30 -6.20 22.95", "H -3.16 -1.07 14.48", "H -4.78 -4.31 14.63"]}, "run_times": ["rev-vdW-DF2 relaxation of a molecule in VASP, with the learned potential PET-MAD-S choosing the steps, 2 runs (41 atoms): 335 to 336 s each on 32 vCPUs (AMD EPYC).", "single points of a molecule in VASP, in rev-vdW-DF2, optB88-vdW, BEEF-vdW (41 atoms): 373 s on 32 vCPUs (AMD EPYC).", "single points of a molecule in VASP, in r²SCAN+rVV10 (41 atoms): 443 s on 32 vCPUs (AMD EPYC).", "search over packings with the learned potential PET-MAD-S and D3, 12 runs (70 to 154 atoms): 926 to 2,081 s each on 32 vCPUs (AMD EPYC, Intel Xeon).", "rev-vdW-DF2 relaxation in VASP, with the learned potential PET-MAD-S choosing the steps, 13 runs (72 to 154 atoms): 613 to 2,408 s each on 32 vCPUs (AMD EPYC, Intel Xeon).", "rev-vdW-DF2 relaxation in VASP, with the learned potential PET-MAD-S choosing the steps, 4 runs (48 atoms): 673 to 1,218 s each on 16 vCPUs (AMD EPYC, Intel Xeon).", "single points in VASP, in rev-vdW-DF2, optB88-vdW, BEEF-vdW, 4 runs (72 to 154 atoms): 807 to 2,505 s each on 32 vCPUs (AMD EPYC, Intel Xeon).", "single points in VASP, in r²SCAN+rVV10, 5 runs (48 to 154 atoms): 900 to 4,950 s each on 32 vCPUs (AMD EPYC).", "single points in VASP, in rev-vdW-DF2, with spin, 3 runs (89 to 154 atoms): 706 to 1,325 s each on 32 vCPUs (AMD EPYC).", "single points in VASP, in rev-vdW-DF2, optB88-vdW, BEEF-vdW (48 atoms): 1,268 s on 16 vCPUs (Intel Xeon).", "search over packings with the learned potential PET-MAD-S and D3, 6 runs (59 to 89 atoms): 271 to 619 s each on 16 vCPUs (AMD EPYC, Intel Xeon)."]}